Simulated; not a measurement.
{"material": "P6₃/mmc Nd(0001) on I-42d SiO₂(101)", "family": "metals on semiconductors and insulators", "design": {"substrate": "SiO2 I-42d", "film": "Nd", "fit": 1}, "method": "One abrupt interface between two stoichiometric slabs in vacuum, at 0 K, with the film strained to the substrate. Indices are on the axes of each space group's standard setting. Each crystal was relaxed beforehand in r²SCAN+rVV10 in VASP. The learned potential PET-MAD ranked its faces and endings, and with D3 chose the arrangement, and but for magnetic metals and some other magnets set the film's thinning and inner displacements and each slab's far face, which DFT holds as they are. r²SCAN+rVV10 in our DFT code (PAW, 480 eV, dipole correction) relaxed up to 6 Å on each side of the interface, and the same atoms of each slab alone, for up to three pairs of endings. The values are those of the pair with the highest work of separation less the cost of its two cuts, which is the potential's less what the bare slabs gain in DFT. Band edges are those of the unstrained bulk crystals in HSE06, plus any spin–orbit shift from r²SCAN in VASP, lined up by the atoms' potentials in each slab's middle, and followed to the interface along any field there.", "check_against_measurements": {"summary": "The barriers were compared with published measurements on 249 pairs, whatever face was measured and with a pair's two barriers related by its measured gap, and were 0.45 eV off for electrons and 0.53 for holes (root mean square), with the largest misses on wide gaps. Their differences between two substrates under one metal beat predicting none, though for electrons only narrowly without the gaps of over 5 eV, but those between two metals on one substrate didn't: they were 0.44 eV off against 0.38, though 70% of those measured at 0.2 eV or more had the right sign. The works were compared with those of 62 pairs, mostly from liquid drops on ceramics or glass and then raised by 28% (the median by which the solid metals' calculated surface energies exceed their liquids' measured surface tensions), and were 0.76 J/m² too high on average, most of all on nitrides, SiC and diamond, and their differences were worse than predicting none (1.04 against 0.54 J/m²). The dipole is unchecked. Where two metals' barriers were calculated to differ by 0.65 eV or more, the measured difference was typically a third of that, so a ranking of metals is the calculation's, and may not hold in real contacts. The 25 electron barriers that were calculated at 0.6 eV or less, with 1.5 eV or more for holes, were 0.5 eV too low on average. About a fifth of the library was added after this comparison: most of its magnets, ordered alloys and semimetals, every crystal of over 24 atoms, and those with Pr, Nd or a noble gas. Eleven electron barriers with those metals, seven of them Cr's, were then 0.77 eV off, or 0.43 without Cr on BN, which was 2.2 eV too low. Three more were stopped unfinished.", "properties": {"electron barrier": {"bar": "missed, with an error in a change of substrate of 0.63 eV, against a bar of 0.40 and 1.31 for predicting no change", "least_change_taken_as_resolved": "0.65 eV"}, "hole barrier": {"bar": "missed, with an error in a change of substrate of 0.80 eV, against a bar of 0.40 and 1.71 for predicting no change", "least_change_taken_as_resolved": "0.8 eV"}}, "failed": {"a barrier's change between two metals on one substrate": "an error of 0.44 eV, against a bar of 0.40 and 0.38 for predicting no change", "work of separation": "an error in a change of 1.04 J/m², against a bar of 0.45 and 0.54 for predicting no change"}}, "known_limit": "Against measurements of liquid metals on crystals with a gap, this method's works of separation did worse than predicting no change. They are those of ideal, clean faces, and can be many times the measured ones, above all on diamond, SiC and nitrides. Our DFT code often warns that a k-mesh, which is shifted off Γ, lacks the crystal's symmetry. For 107 bulk crystals with that warning, the HSE06 gaps were within 0.1 eV of VASP's. Its effect on the slabs is untested.", "warnings": ["The 4f electrons of Nd are held in the core, as for a trivalent atom, by pslibrary's PAW files with an added f projector that was set by agreement with VASP.", "Nothing tests how far the two crystals would react in time, or whether this interface could be grown. Other faces, endings or oxygen contents can give very different values."], "caution": "Some of these results are doubtful; see the notes after them.", "substrate": {"formula": "SiO2", "space_group": "I-42d", "lattice_lengths_A": [4.886, 4.886, 7.298], "face": "(101)", "cells_in_the_ending": 2, "outer_planes_before_relaxing": "O, Si₂O₂ at 1.6 Å, O₂ at 2.0 Å, Si₂O₂ at 2.5 Å", "on_the_relaxed_bare_face": "each element's outermost atom lies at a depth of 0.0 Å for O and 1.2 Å for Si", "hse06_gap_eV": 7.83, "r2scan_rvv10_gap_without_spin_orbit_coupling_eV": 6.53, "spin_orbit_coupling_included": false, "bare_ionisation_energy_eV": 10.0, "bare_electron_affinity_eV": 2.17}, "film": {"formula": "Nd", "space_group": "P6_3/mmc", "lattice_lengths_A": [3.691, 3.691, 11.843], "face": "(0001)", "cells_in_the_ending": 1, "outer_planes_before_relaxing": "Nd, Nd at 3.0 Å", "note": "The lattice lengths are the unstrained crystal's, and the bare levels the strained film's.", "bare_work_function_eV": 3.34}, "fit": "7 cells of Nd(0001) on 4 of SiO₂(101), with [1-540] along [010], in 85.8 Å² and 148 atoms; the film is strained by +3.9% and +0.1% in the plane and −2.5% along its normal", "values": {"electron_barrier_eV": 1.85, "hole_barrier_eV": 5.98, "work_of_separation_J_per_m2": 1.73, "shortest_distance_across_A": 2.43, "interface_dipole_eV": -0.68}, "standard_errors": {}, "definitions": {"electron_barrier_eV": "The substrate's conduction edge less the Fermi level.", "hole_barrier_eV": "The Fermi level less the substrate's valence edge.", "work_of_separation_J_per_m2": "The energy to part the interface into two relaxed slabs, with the film still strained.", "shortest_distance_across_A": "The shortest distance between an atom of the substrate and one of the film.", "interface_dipole_eV": "How far joining raises the film's levels against the substrate's, from where a common vacuum level puts them."}, "search": ["the learned potential PET-MAD, with D3's dispersion, relaxed 64 placings of 2 pairs of endings, and has a work of separation of 2.95 J/m² for this one", "SiO₂(101) is made neutral by a partly filled outer plane, and ends, before relaxing and in 2 cells of its face, in O, Si₂O₂ at 1.6 Å, O₂ at 2.0 Å, Si₂O₂ at 2.5 Å", "Nd ends, before relaxing and in one cell of its face, in Nd, Nd at 3.0 Å", "the potential has no spin, and was given La in place of Nd"], "other_endings": ["in the same DFT with SiO₂ ending in O, O at 0.4 Å, Si₂O at 0.9 Å, O₂ at 2.5 Å, which ranks 0.14 J/m² behind: electron barrier 2.75 eV, hole barrier 5.08 eV, dipole −5.17 eV and work of separation 2.68 J/m², with a bare ionisation energy of 13.58 eV for SiO₂ and Nd–O nearest across (its joined cell's furthest atom, of Nd, moved 2.23 Å; less sure, for a field in a slab, states deep in a bare slab's gap, a rearranged joined cell and a rearranged bare slab)"], "bonding": "shortest distance across 2.43 Å (Nd–O, the film's atom first); contacts within 1.17 times their covalent radii and 0.7 Å of both atoms' shortest: Nd–O 12.8 per nm² at 2.43–3.06 Å, Nd–Si 3.5 per nm² at 3.02–3.14 Å", "structure": {"cell_A": [[-9.771, 0.0, 0.0], [-4.886, -8.782, 0.0], [0.0, 0.0, 44.8]], "symbols": "O Si Si O O O O O O Si Si O O Si Si O O O O O O Si Si O O Si Si O O O O O O Si Si O O Si Si O O O O O O Si Si O O Si Si O O O O O O Si Si O O Si Si O O O O O O Si Si O O Si Si O O O O O O Si Si O O Si Si O O O O O O Si Si O O Si Si O O O O O O Si Si O O Si Si O O O O O O Si Si O Nd Nd Nd Nd Nd Nd Nd Nd Nd Nd Nd Nd Nd Nd Nd Nd Nd Nd Nd Nd Nd Nd Nd Nd Nd Nd Nd Nd", "substrate_atoms": 120, "positions_from_the_learned_potential_A": [[-6.8, -6.27, 7.3], [-10.04, -2.19, 9.35], [-7.37, -6.56, 8.69], [-6.22, -3.24, 8.9], [-8.61, -7.64, 8.87], [-8.03, -5.21, 9.48], [-5.52, -0.69, 9.39], [-8.59, -2.63, 9.73], [-6.24, -7.03, 9.84], [-7.44, -3.81, 9.87], [-4.94, -7.94, 9.85], [-6.82, -3.65, 11.35], [-9.27, -8.12, 11.36], [-9.77, -8.15, 12.89], [-7.33, -3.76, 12.89], [-6.11, -0.42, 12.96], [-8.55, -4.81, 12.96], [-7.86, -2.32, 13.4], [-5.41, -6.72, 13.4], [-8.55, -8.62, 13.84], [-6.11, -4.23, 13.84], [-7.33, -0.89, 13.91], [-4.89, -5.28, 13.91], [-6.8, -0.97, 15.43], [-9.24, -5.36, 15.43], [-9.77, -5.44, 16.95], [-7.33, -1.04, 16.95], [-6.11, -6.49, 17.02], [-8.55, -2.1, 17.02], [-7.86, -8.39, 17.46], [-5.41, -4.0, 17.46], [-8.55, -5.9, 17.9], [-6.11, -1.51, 17.9], [-7.33, -6.95, 17.97], [-4.89, -2.56, 17.97], [-6.8, -7.03, 19.49], [-9.24, -2.64, 19.49], [-9.77, -2.72, 21.01], [-7.33, -7.11, 21.01], [-6.11, -3.77, 21.08], [-8.55, -8.16, 21.08], [-7.86, -5.67, 21.52], [-5.41, -1.28, 21.52], [-8.56, -3.19, 21.98], [-6.11, -7.57, 21.98], [-7.34, -4.23, 22.01], [-4.9, -8.62, 22.01], [-6.84, -4.29, 23.57], [-9.21, -8.69, 23.55], [-4.76, -0.22, 25.06], [-7.46, -4.33, 25.03], [-6.27, -0.83, 25.06], [-8.79, -5.26, 25.07], [-7.89, -2.88, 25.64], [-5.49, -7.34, 25.55], [-8.62, -0.39, 26.06], [-6.36, -4.93, 26.09], [-7.28, -1.42, 26.21], [-5.01, -5.87, 26.0], [-9.66, -5.45, 27.57], [-11.68, -6.27, 7.3], [-5.15, -2.19, 9.35], [-12.25, -6.56, 8.69], [-11.11, -3.24, 8.9], [-13.49, -7.64, 8.87], [-3.14, -5.21, 9.48], [-0.63, -0.69, 9.39], [-3.71, -2.63, 9.73], [-11.12, -7.03, 9.84], [-2.56, -3.81, 9.87], [-9.82, -7.94, 9.85], [-11.7, -3.65, 11.35], [-14.15, -8.12, 11.36], [-4.89, -8.15, 12.89], [-2.44, -3.76, 12.89], [-1.22, -0.42, 12.96], [-3.66, -4.81, 12.96], [-2.97, -2.32, 13.4], [-10.3, -6.72, 13.4], [-13.44, -8.62, 13.84], [-10.99, -4.23, 13.84], [-2.44, -0.89, 13.91], [-9.77, -5.28, 13.91], [-1.92, -0.97, 15.43], [-4.36, -5.36, 15.43], [-4.89, -5.44, 16.95], [-2.44, -1.04, 16.95], [-10.99, -6.49, 17.02], [-3.66, -2.1, 17.02], [-12.74, -8.39, 17.46], [-10.3, -4.0, 17.46], [-3.66, -5.9, 17.9], [-1.22, -1.51, 17.9], [-12.21, -6.95, 17.97], [-9.77, -2.56, 17.97], [-11.69, -7.03, 19.49], [-4.36, -2.64, 19.49], [-4.89, -2.72, 21.01], [-12.21, -7.11, 21.01], [-10.99, -3.77, 21.08], [-13.44, -8.16, 21.08], [-12.74, -5.67, 21.52], [-10.3, -1.28, 21.52], [-3.68, -3.18, 21.98], [-11.0, -7.58, 21.99], [-2.46, -4.22, 21.97], [-9.77, -8.62, 22.02], [-11.68, -4.3, 23.5], [-14.19, -8.75, 23.57], [-0.1, -0.03, 25.06], [-12.26, -4.64, 24.93], [-1.31, -1.08, 25.24], [-4.01, -5.2, 24.91], [-2.39, -3.39, 25.95], [-9.55, -7.65, 25.99], [-3.85, -1.3, 25.86], [-11.36, -5.79, 25.67], [-2.3, -1.75, 26.4], [-9.79, -6.05, 26.06], [-4.27, -5.93, 27.46], [-13.15, -6.17, 37.5], [-11.72, -4.47, 34.75], [-4.24, -3.65, 31.54], [-12.0, -4.62, 28.25], [-8.96, -1.15, 37.5], [-12.42, -8.23, 34.75], [-5.19, -7.9, 31.72], [-13.14, -8.19, 28.46], [-6.86, -7.42, 37.5], [-5.44, -5.73, 34.75], [-7.85, -5.07, 31.88], [-5.69, -5.53, 29.53], [-2.68, -2.4, 37.5], [-1.25, -0.71, 34.75], [-3.83, -0.25, 31.86], [-1.53, -0.99, 29.43], [-10.35, -8.68, 37.5], [-8.93, -6.98, 34.75], [-11.8, -6.48, 31.63], [-9.31, -7.0, 29.51], [-6.17, -3.66, 37.5], [-4.74, -1.96, 34.75], [-7.24, -1.42, 31.4], [-4.86, -1.53, 28.41], [-9.66, -4.91, 37.5], [-8.23, -3.22, 34.75], [-10.6, -3.08, 31.61], [-8.3, -3.48, 28.49]], "relaxed_positions_A": [[-6.8, -6.27, 7.3], [-10.04, -2.19, 9.35], [-7.37, -6.56, 8.69], [-6.22, -3.24, 8.9], [-8.61, -7.64, 8.87], [-8.03, -5.21, 9.48], [-5.52, -0.69, 9.39], [-8.59, -2.63, 9.73], [-6.24, -7.03, 9.84], [-7.44, -3.81, 9.87], [-4.94, -7.94, 9.85], [-6.82, -3.65, 11.35], [-9.27, -8.12, 11.36], [-9.77, -8.15, 12.89], [-7.33, -3.76, 12.89], [-6.11, -0.42, 12.96], [-8.55, -4.81, 12.96], [-7.86, -2.32, 13.4], [-5.41, -6.72, 13.4], [-8.55, -8.62, 13.84], [-6.11, -4.23, 13.84], [-7.33, -0.89, 13.91], [-4.89, -5.28, 13.91], [-6.8, -0.97, 15.43], [-9.24, -5.36, 15.43], [-9.77, -5.44, 16.95], [-7.33, -1.04, 16.95], [-6.11, -6.49, 17.02], [-8.55, -2.1, 17.02], [-7.86, -8.39, 17.46], [-5.41, -4.0, 17.46], [-8.55, -5.9, 17.9], [-6.11, -1.51, 17.9], [-7.33, -6.95, 17.97], [-4.89, -2.56, 17.97], [-6.8, -7.03, 19.49], [-9.24, -2.64, 19.49], [-9.77, -2.72, 21.01], [-7.33, -7.11, 21.01], [-6.11, -3.77, 21.08], [-8.55, -8.16, 21.08], [-7.86, -5.67, 21.52], [-5.41, -1.28, 21.52], [-8.55, -3.19, 21.96], [-6.1, -7.58, 21.97], [-7.33, -4.23, 22.03], [-4.88, -8.64, 22.04], [-6.8, -4.27, 23.57], [-9.23, -8.68, 23.57], [-4.72, -0.32, 25.1], [-7.41, -4.42, 25.05], [-6.22, -0.93, 25.08], [-8.72, -5.38, 24.93], [-7.83, -3.01, 25.74], [-5.51, -7.53, 25.46], [-8.56, -0.5, 26.1], [-6.29, -5.13, 26.03], [-7.19, -1.52, 26.3], [-4.95, -6.07, 25.87], [-9.8, -5.43, 27.34], [-11.68, -6.27, 7.3], [-5.15, -2.19, 9.35], [-12.25, -6.56, 8.69], [-11.11, -3.24, 8.9], [-13.49, -7.64, 8.87], [-3.14, -5.21, 9.48], [-0.63, -0.69, 9.39], [-3.71, -2.63, 9.73], [-11.12, -7.03, 9.84], [-2.56, -3.81, 9.87], [-9.82, -7.94, 9.85], [-11.7, -3.65, 11.35], [-14.15, -8.12, 11.36], [-4.89, -8.15, 12.89], [-2.44, -3.76, 12.89], [-1.22, -0.42, 12.96], [-3.66, -4.81, 12.96], [-2.97, -2.32, 13.4], [-10.3, -6.72, 13.4], [-13.44, -8.62, 13.84], [-10.99, -4.23, 13.84], [-2.44, -0.89, 13.91], [-9.77, -5.28, 13.91], [-1.92, -0.97, 15.43], [-4.36, -5.36, 15.43], [-4.89, -5.44, 16.95], [-2.44, -1.04, 16.95], [-10.99, -6.49, 17.02], [-3.66, -2.1, 17.02], [-12.74, -8.39, 17.46], [-10.3, -4.0, 17.46], [-3.66, -5.9, 17.9], [-1.22, -1.51, 17.9], [-12.21, -6.95, 17.97], [-9.77, -2.56, 17.97], [-11.69, -7.03, 19.49], [-4.36, -2.64, 19.49], [-4.89, -2.72, 21.01], [-12.21, -7.11, 21.01], [-10.99, -3.77, 21.08], [-13.44, -8.16, 21.08], [-12.74, -5.67, 21.52], [-10.3, -1.28, 21.52], [-3.67, -3.17, 21.95], [-10.99, -7.57, 21.96], [-2.46, -4.22, 21.99], [-9.77, -8.63, 22.05], [-11.71, -4.22, 23.51], [-14.14, -8.85, 23.56], [-0.04, -0.22, 25.08], [-12.27, -4.79, 24.88], [-1.17, -1.36, 25.22], [-4.0, -5.38, 24.74], [-2.39, -3.65, 26.04], [-9.47, -7.72, 26.03], [-3.73, -1.43, 25.71], [-11.31, -6.03, 25.3], [-2.27, -1.94, 26.36], [-9.8, -6.12, 25.88], [-4.18, -6.14, 27.29], [-13.51, -6.43, 37.37], [-12.08, -4.74, 34.62], [-4.44, -4.15, 31.6], [-12.13, -4.72, 28.42], [-9.32, -1.41, 37.37], [-12.78, -8.5, 34.62], [-5.17, -7.93, 31.76], [-13.06, -8.34, 28.52], [-7.23, -7.69, 37.37], [-5.8, -5.99, 34.62], [-8.05, -5.45, 31.66], [-5.92, -5.84, 28.98], [-3.04, -2.67, 37.37], [-1.61, -0.97, 34.62], [-3.91, -0.46, 31.79], [-1.69, -0.97, 29.17], [-10.72, -8.94, 37.37], [-9.29, -7.25, 34.62], [-11.55, -6.75, 31.53], [-9.38, -7.29, 28.84], [-6.53, -3.92, 37.37], [-5.1, -2.23, 34.62], [-7.37, -1.72, 31.57], [-5.31, -2.01, 28.77], [-10.02, -5.18, 37.37], [-8.59, -3.48, 34.62], [-10.75, -3.11, 31.64], [-8.67, -3.55, 28.51]], "largest_force_eV_per_A": 0.078}, "notes_on_the_results": {"warnings": ["Alone, the slab of SiO₂ has states deep in its gap, as a face that isn't fully reconstructed does. Its bare levels, the dipole and the work may therefore be far from a real surface's, and so may the line-up where the crystals hardly bond.", "The joined cell has rearranged, moving an atom of O in SiO₂ by 1.4 Å, and another search could end elsewhere.", "Alone, the slab of SiO₂ has rearranged, moving an atom of Si by 2.1 Å. Its bare levels are that slab's, and the work is measured against it."]}, "run_times": ["structure search with the learned potential PET-MAD and D3 (148 atoms): 758 s on 16 vCPUs (AMD EPYC).", "r²SCAN+rVV10 potentials and edges of a bulk crystal in our DFT code (6 atoms): 6 s on 16 vCPUs (AMD EPYC).", "HSE06 band edges of a bulk crystal in our DFT code (6 atoms): 8 s on 16 vCPUs (AMD EPYC).", "r²SCAN+rVV10 relaxation of a slab in our DFT code, 5 runs (120 to 148 atoms): 361 to 1,655 s each on 16 vCPUs (Intel Xeon).", "r²SCAN+rVV10 single point of a slab in our DFT code, 4 runs (120 to 148 atoms): 133 to 695 s each on 16 vCPUs (Intel Xeon).", "r²SCAN+rVV10 relaxation of a slab in our DFT code (28 atoms): 126 s on 16 vCPUs (AMD EPYC).", "r²SCAN+rVV10 single point of a slab in our DFT code (28 atoms): 153 s on 16 vCPUs (Intel Xeon)."]}